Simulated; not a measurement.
{"property": "local vibrational modes of a defect", "host": "silicon", "formula": "Si", "defect": "S on a site of Si paired with an interstitial Ni", "symbol": "S_Si–Ni_i", "charge": "+2", "space_group_of_the_host": "Fd-3m", "series": ["Local modes of S on a site of Si paired with another defect, in silicon", "Local modes of S_Si–Ni_i in silicon, by charge", "Local modes of S_Si–Ni_i(+2) across hosts"], "method": "Every value is calculated by DFT, and not measured, in the plane-wave PAW program VASP 6.6.1, and is in the meta-GGA r²SCAN unless it's under another method's name. The cell has 216 sites, on the lattice of r²SCAN in our DFT code, with one mean-value k-point, a cutoff of 500 eV and the PAW files Ni_pv, S_GW and Si. Its charge has a uniform background, and its forces no correction for that. Each run began with a rough one in PBEsol, from neutral atoms, whose mismatch in charge can set off a BRMIX warning there. The form and spin that it starts from were the lowest at this charge in HSE06, in a search of many sites, shapes and spins in our DFT code, on an earlier build, in which this charge is stable for some Fermi levels. That leaves out states whose carrier spreads into the host's bands. Such a search misses a lower form in about 4% of cases. r²SCAN relaxed that start, and moved the light atom (S#1) by ±0.02 Å along three axes. The other force constants began as the perfect supercell's in r²SCAN, with guessed springs for new bonds. Those that a local mode needs were then calculated, by further moves along it, until at least 95% of it lay along calculated moves. That analysis is by our own code. To compare methods, r²SCAN, the screened hybrid HSE06 and the GGAs PBEsol and RPBE were each set to relax the defect in a cell of 64 sites with one k-point, and to move one light atom there along its stiffest axis. All keep that one lattice. Each method's own would change its values. There is no dispersion term, spin–orbit coupling, temperature or zero-point expansion of the lattice.", "lab_check": "For modes of heavier atoms, r²SCAN passed a check against 45 measured lines in semiconductors, with none in an oxide. It found no mode for one. Its harmonic values of the rest were 2.0% off on average and 9% at worst, and its changes between defects in one host were 8% off, with the right sign in 269 of the 270 that were over 3%. HSE06 was about 2% off, and PBEsol and RPBE 3 to 4% too low. Over both H and heavier atoms, 45 isotope shifts were 4.6% off. Most of the measured lines were read in abstracts, reviews and tables, and no mode in a gap of the host's bands was among them.", "known_error": "In four defects in silicon, a 2×2×2 k-mesh changed the local modes in this cell by at most 1.3%. But it changed the two of H beside Pt by 6% and 25%, and H beside Ag didn't converge on it, so a defect with a deep level and a soft bond can be much further off. Harder PAW files at 950 eV changed 115 defects' modes by 0.5% on average and 7% at most. Moving every atom changed three defects' by at most 0.2%. A mode near a band's edge can count as local in one cell and not in another, and one can be missed if it's weakly localised, above all in a gap, or if it lies mostly on a displaced neighbour. Under 1,000 cm⁻¹ HSE06's values, which come from its forces, are now and then rough. ", "definitions": "A local mode here lies outside the perfect crystal's phonon bands (over 1% above their top, or in a gap and 2.5% clear of them), and has at least 30% of its kinetic energy on the light atoms and their neighbours. The defect's other atoms may have modes of their own, which are given apart, and only where they were calculated and lie over 2% above the bands. The point group is that of the atoms within about 3 Å of the defect, to 0.05 Å. Modes that it makes degenerate are given as one, at their mean, since the cell's shape and its k-points can split them, and can lower the point group too. Wavenumbers are harmonic unless they're called anharmonic, and are for each element's commonest isotope. Whether a mode shows in infrared absorption or Raman scattering isn't calculated. A light atom's force constants and own wavenumbers are with every other atom held, along its three principal axes, and aren't lines of a spectrum. Its quartiles are those of the wavenumbers among which its kinetic energy along that axis is shared once all atoms move. Inside the host's bands these are rough, since they rest mostly on the perfect crystal's force constants, and are no sharp lines. A small v is a vacancy.", "structure_in_r²SCAN": {"shape": "One Ni lies between the sites, with 1 S at 2.16 Å and 5 Si at 2.26 to 2.57 Å. One S lies on a 4-fold site of Si, with 1 Ni at 2.16 Å and 4 Si at 2.31 to 2.87 Å. Those two atoms are 2.16 Å apart.", "point_group": "C1", "atoms_Å": {"S#1": "0.000 0.000 0.000", "Ni#2": "0.393 2.024 -0.634", "Si#3": "1.299 -1.244 -1.445", "Si#4": "-1.512 -1.208 1.342", "Si#5": "1.344 1.662 1.430", "Si#6": "-1.649 1.740 -1.571"}, "largest_force_left_eV/Å": 0.005}, "electrons_in_r²SCAN": {"net_spin_μB": 0, "least_gap_within_one_spin_at_the_k_point_eV": 0.66, "energies_of_other_net_spins_above_it_unrelaxed_with_64_sites_and_one_k_point_eV": {"2 μB": 0.89}}, "top_of_the_host's_phonon_bands_in_r²SCAN": "519 cm⁻¹, from the force constants of a perfect cell of 216 sites.", "local_modes": "In r²SCAN none was found about S#1, whose motion is shared among the host's own modes, or only weakly localised.", "light_atoms_in_r²SCAN": [{"atom": "S#1", "neighbours_Å": {"Ni#2": 2.157, "Si#3": 2.307, "Si#4": 2.355, "Si#5": 2.572, "Si#6": 2.866}, "principal_axes": [{"axis": "0.26 0.91 -0.31", "force_constant_eV/Å²": 12.4, "own_wavenumber_cm⁻¹": 324, "quartiles_cm⁻¹": [240, 360, 370]}, {"axis": "0.66 -0.40 -0.63", "force_constant_eV/Å²": 8.56, "own_wavenumber_cm⁻¹": 270, "quartiles_cm⁻¹": [180, 290, 320]}, {"axis": "0.70 0.04 0.71", "force_constant_eV/Å²": 1.53, "own_wavenumber_cm⁻¹": 114, "quartiles_cm⁻¹": [80, 80, 110]}]}], "own_wavenumber_of_S#1_along_its_stiffest_axis": {"by_method_with_64_sites_and_one_k_point_cm⁻¹": {"r²SCAN": 329, "HSE06": 339, "PBEsol": 321, "RPBE": 321}, "methods'_range_as_%_of_their_mean": 5.6}, "bonds_by_method_with_64_sites_and_one_k_point_Å": {"S#1–Ni#2": {"r²SCAN": 2.152, "HSE06": 2.143, "PBEsol": 2.158, "RPBE": 2.181}}, "host_crystal": {"primitive_cell_Å": ["0.0000 2.7221 -2.7221", "-2.7221 -2.7221 0.0000", "0.0000 2.7221 2.7221"], "supercell_matrices": {"216 sites": [[-3, -6, -3], [-3, 0, 3], [-3, 0, -3]], "64 sites": [[-2, -4, -2], [-2, 0, 2], [-2, 0, -2]]}}, "run_times": ["r²SCAN relaxation, force constants and local modes, in VASP, in the main cell (217 atoms): 4,684 s on 32 vCPUs (AMD EPYC).", "r²SCAN relaxation and displacements, in VASP, in the small cell (65 atoms): 371 s on 16 vCPUs (Intel Xeon).", "HSE06 relaxation and displacements, in VASP, in the small cell (65 atoms): 527 s on 16 vCPUs (Intel Xeon).", "PBEsol relaxation and displacements, in VASP, in the small cell (65 atoms): 133 s on 16 vCPUs (Intel Xeon).", "RPBE relaxation and displacements, in VASP, in the small cell (65 atoms): 142 s on 16 vCPUs (AMD EPYC).", "r²SCAN single point at another spin, in VASP, in the small cell (65 atoms): 98 s on 16 vCPUs (AMD EPYC)."]}